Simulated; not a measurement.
{"material": "P-6m2 WC(10-10) on P2₁/c LaVO₄(011)", "family": "metals on semiconductors and insulators", "design": {"substrate": "LaVO4", "film": "WC", "fit": 1}, "method": "One abrupt interface between two stoichiometric slabs in vacuum, at 0 K, with the film strained to the substrate. Indices are on the axes of each space group's standard setting. Each crystal was relaxed beforehand in r²SCAN+rVV10 in VASP. The learned potential PET-MAD ranked its faces and endings, and with D3 chose the arrangement, and but for magnetic metals and some other magnets set the film's thinning and inner displacements and each slab's far face, which DFT holds as they are. r²SCAN+rVV10 in our DFT code (PAW, 480 eV, dipole correction) relaxed up to 6 Å on each side of the interface, and the same atoms of each slab alone, for up to three pairs of endings. The values are those of the pair with the highest work of separation less the cost of its two cuts, which is the potential's less what the bare slabs gain in DFT. Band edges are those of the unstrained bulk crystals in HSE06, plus any spin–orbit shift from r²SCAN in VASP, lined up by the atoms' potentials in each slab's middle, and followed to the interface along any field there.", "check_against_measurements": {"summary": "The barriers were compared with published measurements on 249 pairs, whatever face was measured and with a pair's two barriers related by its measured gap, and were 0.45 eV off for electrons and 0.53 for holes (root mean square), with the largest misses on wide gaps. Their differences between two substrates under one metal beat predicting none, though for electrons only narrowly without the gaps of over 5 eV, but those between two metals on one substrate didn't: they were 0.44 eV off against 0.38, though 70% of those measured at 0.2 eV or more had the right sign. The works were compared with those of 62 pairs, mostly from liquid drops on ceramics or glass and then raised by 28% (the median by which the solid metals' calculated surface energies exceed their liquids' measured surface tensions), and were 0.76 J/m² too high on average, most of all on nitrides, SiC and diamond, and their differences were worse than predicting none (1.04 against 0.54 J/m²). The dipole is unchecked. Where two metals' barriers were calculated to differ by 0.65 eV or more, the measured difference was typically a third of that, so a ranking of metals is the calculation's, and may not hold in real contacts. The 25 electron barriers that were calculated at 0.6 eV or less, with 1.5 eV or more for holes, were 0.5 eV too low on average. About a fifth of the library was added after this comparison: most of its magnets, ordered alloys and semimetals, every crystal of over 24 atoms, and those with Pr, Nd or a noble gas. Eleven electron barriers with those metals, seven of them Cr's, were then 0.77 eV off, or 0.43 without Cr on BN, which was 2.2 eV too low. Three more were stopped unfinished.", "properties": {"electron barrier": {"bar": "missed, with an error in a change of substrate of 0.63 eV, against a bar of 0.40 and 1.31 for predicting no change", "least_change_taken_as_resolved": "0.65 eV"}, "hole barrier": {"bar": "missed, with an error in a change of substrate of 0.80 eV, against a bar of 0.40 and 1.71 for predicting no change", "least_change_taken_as_resolved": "0.8 eV"}}, "failed": {"a barrier's change between two metals on one substrate": "an error of 0.44 eV, against a bar of 0.40 and 0.38 for predicting no change", "work of separation": "an error in a change of 1.04 J/m², against a bar of 0.45 and 0.54 for predicting no change"}}, "known_limit": "Against measurements of liquid metals on crystals with a gap, this method's works of separation did worse than predicting no change. They are those of ideal, clean faces, and can be many times the measured ones, above all on diamond, SiC and nitrides.", "warnings": ["Nothing tests how far the two crystals would react in time, or whether this interface could be grown. Other faces, endings or oxygen contents can give very different values."], "substrate": {"formula": "LaVO4", "space_group": "P2_1/c", "lattice_lengths_A": [6.707, 7.258, 8.361], "face": "(011)", "cells_in_the_ending": 1, "outer_planes_before_relaxing": "O, O at 0.7 Å, LaV at 1.1 Å, O₃ at 1.8 Å", "on_the_relaxed_bare_face": "each element's outermost atom lies at a depth of 0.0 Å for O, 1.1 Å for V and 1.2 Å for La", "hse06_gap_eV": 5.12, "r2scan_rvv10_gap_without_spin_orbit_coupling_eV": 3.9, "spin_orbit_coupling_included": true, "bare_ionisation_energy_eV": 8.2, "bare_electron_affinity_eV": 3.08}, "film": {"formula": "WC", "space_group": "P-6m2", "lattice_lengths_A": [2.905, 2.905, 2.833], "face": "(10-10)", "cells_in_the_ending": 1, "outer_planes_before_relaxing": "C, W at 0.8 Å, C at 2.5 Å", "on_the_relaxed_bare_face": "each element's outermost atom lies at a depth of 0.0 Å for C and 0.6 Å for W", "note": "The lattice lengths are the unstrained crystal's, and the bare levels the strained film's.", "bare_work_function_eV": 5.44}, "fit": "8 cells of WC(10-10) on 1 of LaVO₄(011), with [2-423] along [100], in 66.6 Å² and 176 atoms; the film is strained by +4.0% and −2.7% in the plane and −0.3% along its normal", "values": {"electron_barrier_eV": 1.51, "hole_barrier_eV": 3.6, "work_of_separation_J_per_m2": 0.62, "shortest_distance_across_A": 1.41, "interface_dipole_eV": 0.85}, "standard_errors": {}, "definitions": {"electron_barrier_eV": "The substrate's conduction edge less the Fermi level.", "hole_barrier_eV": "The Fermi level less the substrate's valence edge.", "work_of_separation_J_per_m2": "The energy to part the interface into two relaxed slabs, with the film still strained.", "shortest_distance_across_A": "The shortest distance between an atom of the substrate and one of the film.", "interface_dipole_eV": "How far joining raises the film's levels against the substrate's, from where a common vacuum level puts them."}, "search": ["the learned potential PET-MAD, with D3's dispersion, relaxed 32 placings, and has a work of separation of 0.41 J/m² for this one", "LaVO₄ ends, before relaxing and in one cell of its face, in O, O at 0.7 Å, LaV at 1.1 Å, O₃ at 1.8 Å", "WC ends, before relaxing and in one cell of its face, in C, W at 0.8 Å, C at 2.5 Å"], "other_endings": [], "bonding": "shortest distance across 1.41 Å (C–O, the film's atom first); contacts within 1.17 times their covalent radii and 0.7 Å of both atoms' shortest: C–O 1.5 per nm² at 1.41 Å, C–La 3.0 per nm² at 2.96–3.20 Å, W–La 1.5 per nm² at 3.52 Å", "structure": {"cell_A": [[6.707, 0.0, 0.0], [-1.813, 9.931, 0.0], [0.0, 0.0, 48.0]], "symbols": "O O La V O O O O O O La V V La O O O O O O V La O O O O La V O O O O O O La V V La O O O O O O V La O O O O La V O O O O O O La V V La O O O O O O V La O O O O La V O O O O O O La V V La O O O O O O V La O O W C W C W C W C W C W C W C W C W C W C W C W C W C W C W C W C W C W C W C W C W C W C W C W C W C W C W C W C W C W C W C W C W C W C W C W C W C W C W C W C", "substrate_atoms": 96, "positions_from_the_learned_potential_A": [[0.64, 1.72, 7.46], [2.99, 0.13, 8.2], [5.26, 1.49, 8.68], [1.87, 1.36, 8.57], [-1.02, 7.63, 9.05], [2.96, 2.65, 9.0], [5.48, 3.84, 9.35], [3.33, 9.19, 9.48], [0.9, 0.81, 9.87], [1.02, 5.6, 9.86], [1.1, 8.12, 10.05], [4.45, 8.04, 10.1], [-0.14, 4.51, 10.48], [3.18, 4.39, 10.71], [3.33, 6.78, 10.46], [5.24, 1.68, 11.05], [0.91, 3.37, 11.19], [-1.47, 8.53, 11.55], [3.05, 0.03, 11.73], [5.47, 5.19, 11.62], [4.16, 1.21, 12.26], [0.79, 1.09, 12.26], [0.9, 7.2, 12.34], [3.2, 2.58, 12.63], [2.92, 5.33, 13.06], [5.28, 0.72, 13.43], [5.34, 6.8, 13.47], [1.95, 6.65, 13.54], [0.66, 2.81, 14.07], [3.11, 7.8, 14.1], [-1.0, 9.21, 14.21], [5.11, 4.58, 14.55], [0.87, 6.11, 14.74], [2.85, 1.0, 14.9], [2.89, 3.5, 15.02], [-0.5, 3.43, 15.18], [-0.04, 9.77, 15.52], [3.27, 9.7, 15.68], [5.13, 2.28, 15.8], [5.29, 7.09, 15.96], [1.05, 8.62, 16.15], [0.45, 3.99, 16.49], [3.06, 5.4, 16.6], [0.61, 0.47, 16.63], [4.22, 6.55, 17.16], [0.83, 6.4, 17.23], [2.66, 2.57, 17.31], [3.26, 7.9, 17.62], [4.71, 0.67, 18.03], [5.31, 6.0, 18.34], [0.44, 2.18, 18.42], [3.76, 2.02, 18.5], [0.66, 8.11, 19.02], [4.92, 3.17, 19.05], [0.82, 4.59, 19.16], [-1.6, 9.89, 19.5], [2.68, 1.49, 19.7], [2.85, 6.3, 19.86], [2.89, 8.8, 19.97], [-0.5, 8.74, 20.13], [1.77, 5.14, 20.47], [5.09, 5.08, 20.63], [5.13, 7.58, 20.75], [0.4, 2.46, 20.91], [2.86, 4.0, 21.1], [0.45, 9.29, 21.45], [4.87, 0.78, 21.56], [0.61, 5.77, 21.58], [6.01, 1.93, 22.09], [2.62, 1.77, 22.18], [2.71, 7.9, 22.27], [5.02, 3.24, 22.58], [4.76, 5.99, 23.02], [0.34, 1.38, 23.31], [0.51, 7.5, 23.35], [3.84, 7.38, 23.44], [2.45, 3.38, 24.04], [4.98, 8.54, 23.99], [2.72, 0.0, 24.11], [0.3, 5.2, 24.39], [2.8, 6.91, 24.67], [4.56, 1.8, 25.21], [4.71, 4.19, 24.86], [1.33, 4.09, 25.15], [3.44, 0.53, 25.58], [0.04, 0.56, 25.61], [0.15, 3.03, 25.79], [0.5, 7.57, 25.82], [2.72, 9.33, 26.25], [2.38, 4.81, 26.28], [4.97, 5.93, 26.58], [2.17, 0.96, 26.58], [-0.68, 7.21, 26.95], [2.75, 7.07, 27.13], [5.0, 8.49, 27.18], [0.41, 6.89, 28.35], [4.96, 6.34, 40.54], [0.23, 6.96, 39.84], [-0.37, 5.72, 38.13], [-1.13, 7.58, 37.28], [4.96, 6.34, 35.61], [0.24, 6.96, 34.78], [-0.37, 5.72, 33.1], [-1.13, 7.57, 32.27], [4.92, 6.34, 30.56], [0.25, 6.96, 29.76], [-0.53, 8.83, 40.54], [1.46, 9.45, 39.84], [0.85, 8.21, 38.13], [1.9, 0.13, 37.28], [-0.52, 8.82, 35.61], [1.46, 9.44, 34.78], [0.85, 8.2, 33.1], [1.91, 0.13, 32.29], [-0.53, 8.85, 30.58], [1.45, 9.41, 30.02], [2.22, 7.58, 40.54], [4.2, 8.2, 39.84], [3.59, 6.96, 38.13], [2.83, 8.82, 37.28], [2.22, 7.58, 35.61], [4.21, 8.2, 34.78], [3.6, 6.96, 33.1], [2.84, 8.82, 32.3], [2.26, 7.58, 30.6], [4.19, 8.2, 29.99], [-0.23, 2.62, 40.54], [1.75, 3.24, 39.84], [1.14, 2.0, 38.13], [0.38, 3.86, 37.28], [-0.23, 2.62, 35.61], [1.76, 3.24, 34.78], [1.15, 2.0, 33.1], [0.39, 3.86, 32.3], [-0.23, 2.62, 30.56], [1.75, 3.24, 30.02], [2.51, 1.38, 40.54], [4.49, 2.0, 39.84], [3.89, 0.76, 38.13], [3.12, 2.62, 37.28], [2.51, 1.38, 35.61], [4.5, 1.99, 34.78], [3.89, 0.76, 33.1], [3.13, 2.62, 32.28], [2.53, 1.38, 30.56], [4.49, 2.0, 29.99], [5.25, 0.14, 40.54], [0.53, 0.76, 39.84], [4.81, 9.45, 38.13], [5.87, 1.37, 37.28], [5.26, 0.14, 35.61], [0.53, 0.75, 34.78], [4.82, 9.44, 33.1], [5.87, 1.37, 32.29], [5.26, 0.15, 30.57], [0.54, 0.74, 30.0], [0.99, 5.1, 40.54], [2.97, 5.72, 39.84], [2.37, 4.48, 38.13], [1.61, 6.34, 37.28], [1.0, 5.1, 35.61], [2.98, 5.72, 34.78], [2.37, 4.48, 33.1], [1.61, 6.34, 32.27], [1.02, 5.07, 30.58], [2.98, 5.73, 29.87], [3.73, 3.86, 40.54], [5.72, 4.48, 39.84], [5.11, 3.24, 38.13], [4.35, 5.1, 37.28], [3.74, 3.86, 35.61], [5.72, 4.48, 34.78], [5.11, 3.24, 33.09], [4.35, 5.1, 32.28], [3.74, 3.87, 30.56], [5.75, 4.51, 30.02]], "relaxed_positions_A": [[0.64, 1.72, 7.46], [2.99, 0.13, 8.2], [5.26, 1.49, 8.68], [1.87, 1.36, 8.57], [-1.02, 7.63, 9.05], [2.96, 2.65, 9.0], [5.48, 3.84, 9.35], [3.33, 9.19, 9.48], [0.9, 0.81, 9.87], [1.02, 5.6, 9.86], [1.1, 8.12, 10.05], [4.45, 8.04, 10.1], [-0.14, 4.51, 10.48], [3.18, 4.39, 10.71], [3.33, 6.78, 10.46], [5.24, 1.68, 11.05], [0.91, 3.37, 11.19], [-1.47, 8.53, 11.55], [3.05, 0.03, 11.73], [5.47, 5.19, 11.62], [4.16, 1.21, 12.26], [0.79, 1.09, 12.26], [0.9, 7.2, 12.34], [3.2, 2.58, 12.63], [2.92, 5.33, 13.06], [5.28, 0.72, 13.43], [5.34, 6.8, 13.47], [1.95, 6.65, 13.54], [0.66, 2.81, 14.07], [3.11, 7.8, 14.1], [-1.0, 9.21, 14.21], [5.11, 4.58, 14.55], [0.87, 6.11, 14.74], [2.85, 1.0, 14.9], [2.89, 3.5, 15.02], [-0.5, 3.43, 15.18], [-0.04, 9.77, 15.52], [3.27, 9.7, 15.68], [5.13, 2.28, 15.8], [5.29, 7.09, 15.96], [1.05, 8.62, 16.15], [0.45, 3.99, 16.49], [3.06, 5.4, 16.6], [0.61, 0.47, 16.63], [4.22, 6.55, 17.16], [0.83, 6.4, 17.23], [2.66, 2.57, 17.31], [3.26, 7.9, 17.62], [4.71, 0.67, 18.03], [5.31, 6.0, 18.34], [0.44, 2.18, 18.42], [3.76, 2.02, 18.5], [0.66, 8.11, 19.02], [4.92, 3.17, 19.05], [0.82, 4.59, 19.16], [-1.6, 9.89, 19.5], [2.68, 1.49, 19.7], [2.85, 6.3, 19.86], [2.89, 8.8, 19.97], [-0.5, 8.74, 20.13], [1.77, 5.14, 20.47], [5.09, 5.08, 20.63], [5.13, 7.58, 20.75], [0.4, 2.46, 20.91], [2.86, 4.0, 21.1], [0.45, 9.29, 21.45], [4.87, 0.78, 21.56], [0.61, 5.77, 21.58], [6.02, 1.93, 22.09], [2.63, 1.77, 22.22], [2.72, 7.88, 22.26], [5.04, 3.24, 22.59], [4.79, 5.98, 23.0], [0.36, 1.38, 23.31], [0.54, 7.49, 23.38], [3.86, 7.37, 23.43], [2.47, 3.4, 24.08], [5.0, 8.52, 23.99], [2.74, -0.0, 24.12], [0.32, 5.22, 24.43], [2.84, 6.88, 24.66], [4.58, 1.79, 25.18], [4.74, 4.2, 24.89], [1.35, 4.1, 25.2], [3.48, 0.53, 25.58], [0.08, 0.57, 25.61], [0.17, 3.03, 25.82], [0.57, 7.6, 25.83], [2.78, 9.33, 26.25], [2.38, 4.8, 26.36], [5.0, 5.96, 26.58], [2.22, 0.96, 26.59], [-0.62, 7.23, 26.96], [2.83, 7.06, 27.15], [5.08, 8.53, 27.17], [0.44, 6.89, 28.37], [4.91, 6.32, 40.49], [0.19, 6.94, 39.79], [-0.42, 5.7, 38.08], [-1.18, 7.56, 37.23], [4.92, 6.32, 35.56], [0.19, 6.94, 34.73], [-0.42, 5.7, 33.05], [-1.17, 7.55, 32.22], [4.88, 6.32, 30.52], [0.21, 6.94, 29.76], [-0.57, 8.8, 40.49], [1.41, 9.42, 39.79], [0.8, 8.18, 38.08], [1.86, 0.11, 37.23], [-0.57, 8.8, 35.56], [1.42, 9.42, 34.73], [0.81, 8.18, 33.06], [1.86, 0.11, 32.23], [-0.58, 8.83, 30.54], [1.4, 9.37, 29.93], [2.17, 7.56, 40.49], [4.15, 8.18, 39.79], [3.54, 6.94, 38.08], [2.78, 8.8, 37.23], [2.17, 7.56, 35.56], [4.16, 8.18, 34.73], [3.55, 6.94, 33.05], [2.79, 8.81, 32.24], [2.19, 7.58, 30.58], [4.13, 8.15, 29.87], [-0.28, 2.6, 40.49], [1.7, 3.22, 39.79], [1.1, 1.98, 38.08], [0.34, 3.84, 37.23], [-0.27, 2.6, 35.56], [1.71, 3.21, 34.73], [1.1, 1.97, 33.05], [0.34, 3.83, 32.23], [-0.27, 2.6, 30.53], [1.7, 3.22, 29.93], [2.46, 1.36, 40.49], [4.45, 1.98, 39.79], [3.84, 0.73, 38.08], [3.08, 2.59, 37.23], [2.47, 1.35, 35.56], [4.45, 1.97, 34.73], [3.84, 0.73, 33.05], [3.08, 2.59, 32.22], [2.46, 1.35, 30.52], [4.44, 1.98, 29.92], [5.21, 0.11, 40.49], [0.48, 0.73, 39.79], [4.77, 9.42, 38.08], [5.82, 1.35, 37.23], [5.21, 0.11, 35.56], [0.49, 0.73, 34.73], [4.77, 9.42, 33.05], [5.82, 1.35, 32.22], [5.22, 0.11, 30.52], [0.49, 0.71, 29.89], [0.95, 5.08, 40.49], [2.93, 5.7, 39.79], [2.32, 4.46, 38.08], [1.56, 6.32, 37.23], [0.95, 5.08, 35.56], [2.94, 5.7, 34.73], [2.32, 4.46, 33.05], [1.55, 6.32, 32.23], [0.96, 5.05, 30.55], [2.93, 5.72, 29.79], [3.69, 3.84, 40.49], [5.67, 4.46, 39.79], [5.06, 3.22, 38.08], [4.3, 5.08, 37.23], [3.69, 3.84, 35.56], [5.68, 4.46, 34.73], [5.06, 3.21, 33.05], [4.29, 5.07, 32.22], [3.67, 3.84, 30.52], [5.7, 4.49, 29.95]], "largest_force_eV_per_A": 0.042}, "run_times": ["structure search with the learned potential PET-MAD and D3 (176 atoms): 485 s on 16 vCPUs (AMD EPYC).", "r²SCAN+rVV10 potentials and edges of a bulk crystal in our DFT code (24 atoms): 20 s on 16 vCPUs (AMD EPYC).", "HSE06 band edges of a bulk crystal in our DFT code (24 atoms): 9 s on 60 vCPUs (AMD EPYC).", "r²SCAN+rVV10 relaxation of a slab in our DFT code, 3 runs (80 to 176 atoms): 110 to 878 s each on 16 vCPUs (Intel Xeon).", "r²SCAN+rVV10 single point of a slab in our DFT code (176 atoms): 232 s on 60 vCPUs (Intel Xeon).", "r²SCAN+rVV10 single point of a slab in our DFT code, 2 runs (80 to 96 atoms): 127 to 149 s each on 16 vCPUs (Intel Xeon)."]}